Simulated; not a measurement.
{"material": "P4/nmm BaHfN₂(001) on F-43m GaP(110)", "family": "junctions of semiconductors and insulators", "design": {"substrate": "GaP", "film": "BaHfN2", "fit": 1}, "method": "One abrupt interface between two stoichiometric slabs in vacuum, at 0 K, with the film strained to the substrate. Indices are on the axes of each space group's standard setting. Each crystal was relaxed beforehand in r²SCAN+rVV10 in VASP. The learned potential PET-MAD ranked its faces and endings, and with D3 chose the arrangement, and but for magnetic metals and some other magnets set the film's thinning and inner displacements and each slab's far face, which DFT holds as they are. r²SCAN+rVV10 in our DFT code (PAW, 480 eV, dipole correction) relaxed up to 6 Å on each side of the interface, and the same atoms of each slab alone, for up to three pairs of endings. The values are those of the pair with the highest work of separation less the cost of its two cuts, which is the potential's less what the bare slabs gain in DFT. Band edges are those of the unstrained bulk crystals in HSE06, plus any spin–orbit shift from r²SCAN in VASP, lined up by the atoms' potentials in each slab's middle, and followed to the interface along any field there.", "check_against_measurements": {"summary": "The valence offsets were compared with published measurements on 103 pairs, whatever face was measured, and the conduction offsets on 40, many of them derived from measured gaps. They were 0.91 and 0.93 eV off (root mean square). Half of the valence offsets were within 0.38 eV, but 19 missed by over 1 eV, and the worst by 3.9 eV. Sorted afterwards, those with a face that is said to be made neutral by a partly filled plane, or with a warning of a field, did no better than predicting no change, and those with a gap of over 6 eV were about 1.2 eV off. The work and the dipole are unchecked. About a fifth of the library was added after this comparison: most of its magnets, ordered alloys and semimetals, every crystal of over 24 atoms, and those with Pr, Nd or a noble gas.", "properties": {"valence offset": {"bar": "missed, with a mean error in a change of 0.92 eV, against a bar of 0.35 and 1.76 for predicting no change", "least_change_taken_as_resolved": "0.95 eV"}, "conduction offset": {"bar": "missed, with a mean error in a change of 0.70 eV, against a bar of 0.35 and 1.42 for predicting no change", "least_change_taken_as_resolved": "0.95 eV"}}}, "known_limit": "Our DFT code often warns that a k-mesh, which is shifted off Γ, lacks the crystal's symmetry. For 107 bulk crystals with that warning, the HSE06 gaps were within 0.1 eV of VASP's. Its effect on the slabs is untested.", "warnings": ["Nothing tests how far the two crystals would react in time, or whether this interface could be grown. Other faces, endings or oxygen contents can give very different values."], "caution": "Some of these results are doubtful; see the notes after them.", "substrate": {"formula": "GaP", "space_group": "F-43m", "lattice_lengths_A": [5.434, 5.434, 5.434], "face": "(110)", "cells_in_the_ending": 1, "outer_planes_before_relaxing": "GaP, GaP at 1.9 Å", "on_the_relaxed_bare_face": "each element's outermost atom lies at a depth of 0.0 Å for P and 0.6 Å for Ga", "hse06_gap_eV": 2.21, "r2scan_rvv10_gap_without_spin_orbit_coupling_eV": 1.79, "spin_orbit_coupling_included": true, "bare_ionisation_energy_eV": 5.75, "bare_electron_affinity_eV": 3.53}, "film": {"formula": "BaHfN2", "space_group": "P4/nmm", "lattice_lengths_A": [4.123, 4.123, 8.356], "face": "(001)", "cells_in_the_ending": 1, "outer_planes_before_relaxing": "BaN, Hf at 2.2 Å, N₂ at 2.9 Å", "on_the_relaxed_bare_face": "each element's outermost atom lies at a depth of 0.0 Å for Ba, 0.3 Å for N and 2.2 Å for Hf", "note": "The lattice lengths are the unstrained crystal's, and the bare levels the strained film's.", "hse06_gap_eV": 2.14, "r2scan_rvv10_gap_without_spin_orbit_coupling_eV": 1.6, "spin_orbit_coupling_included": true, "bare_ionisation_energy_eV": 2.63, "bare_electron_affinity_eV": 0.48}, "fit": "6 cells of BaHfN₂(001) on 5 of GaP(110), with [120] along [1-11], in 104.4 Å² and 244 atoms; the film is strained by +4.2% and −1.8% in the plane and −0.9% along its normal", "values": {"valence_offset_eV": 1.21, "conduction_offset_eV": 1.14, "work_of_separation_J_per_m2": 0.43, "shortest_distance_across_A": 3.26, "interface_dipole_eV": -1.91, "alignment": "staggered (type II), with the lower conduction edge in GaP and the higher valence edge in BaHfN₂"}, "standard_errors": {}, "definitions": {"valence_offset_eV": "The film's valence edge less the substrate's.", "conduction_offset_eV": "The film's conduction edge less the substrate's.", "work_of_separation_J_per_m2": "The energy to part the interface into two relaxed slabs, with the film still strained.", "shortest_distance_across_A": "The shortest distance between an atom of the substrate and one of the film.", "interface_dipole_eV": "How far joining raises the film's levels against the substrate's, from where a common vacuum level puts them."}, "search": ["the learned potential PET-MAD, with D3's dispersion, relaxed 32 placings, and has a work of separation of 0.63 J/m² for this one", "GaP ends, before relaxing and in one cell of its face, in GaP, GaP at 1.9 Å", "BaHfN₂ ends, before relaxing and in one cell of its face, in BaN, Hf at 2.2 Å, N₂ at 2.9 Å"], "other_endings": [], "bonding": "shortest distance across 3.26 Å (Ba–P, the film's atom first); contacts within 1.17 times their covalent radii and 0.7 Å of both atoms' shortest: Ba–P 5.7 per nm² at 3.26–3.72 Å, Ba–Ga 1.9 per nm² at 3.82–3.85 Å", "structure": {"cell_A": [[-7.685, 5.434, 0.0], [-3.843, -10.869, 0.0], [0.0, 0.0, 57.6]], "symbols": "Ga P Ga P Ga P Ga P Ga P Ga P Ga P Ga P Ga P Ga P Ga P Ga P Ga P Ga P Ga P Ga P Ga P Ga P Ga P Ga P Ga P Ga P Ga P Ga P Ga P Ga P Ga P Ga P Ga P Ga P Ga P Ga P Ga P Ga P Ga P Ga P Ga P Ga P Ga P Ga P Ga P Ga P Ga P Ga P Ga P Ga P Ga P Ga P Ga P Ga P Ba N Hf N N Hf N Ba Ba N Hf N N Hf N Ba Ba N Hf N N Hf N Ba Ba N Hf N N Hf N Ba Ba N Hf N N Hf N Ba Ba N Hf N N Hf N Ba Ba N Hf N N Hf N Ba Ba N Hf N N Hf N Ba Ba N Hf N N Hf N Ba Ba N Hf N N Hf N Ba Ba N Hf N N Hf N Ba Ba N Hf N N Hf N Ba Ba N Hf N N Hf N Ba Ba N Hf N N Hf N Ba Ba N Hf N N Hf N Ba Ba N Hf N N Hf N Ba Ba N Hf N N Hf N Ba Ba N Hf N N Hf N Ba", "substrate_atoms": 100, "positions_from_the_learned_potential_A": [[-5.77, -3.1, 7.72], [-7.69, -4.23, 7.12], [-7.69, -5.43, 9.17], [-5.77, -1.36, 9.26], [-5.76, -2.73, 11.18], [-7.69, -4.1, 11.15], [-7.69, -5.43, 13.08], [-5.76, -1.36, 13.08], [-5.76, -2.72, 15.0], [-7.69, -4.08, 15.0], [-7.69, -5.43, 16.92], [-5.76, -1.36, 16.92], [-5.76, -2.72, 18.85], [-7.69, -4.08, 18.85], [-7.68, -5.43, 20.74], [-5.77, -1.38, 20.8], [-5.75, -2.71, 22.75], [-7.69, -4.05, 22.69], [-7.71, -5.79, 24.18], [-5.75, -1.46, 24.81], [-5.77, 2.34, 7.72], [-7.69, 1.2, 7.12], [-7.69, 0.0, 9.17], [-9.61, -6.79, 9.26], [-5.76, 2.7, 11.18], [-7.69, 1.34, 11.15], [-7.69, 0.0, 13.08], [-5.76, 4.08, 13.08], [-5.76, 2.72, 15.0], [-7.69, 1.36, 15.0], [-7.69, 0.0, 16.92], [-5.76, 4.08, 16.92], [-5.76, 2.72, 18.85], [-7.69, 1.36, 18.85], [-7.68, -0.01, 20.73], [-5.76, 4.07, 20.78], [-5.78, 2.73, 22.71], [-7.69, 1.37, 22.68], [-7.68, -0.35, 24.19], [-5.8, 3.97, 24.78], [-1.93, -3.1, 7.72], [-3.85, -4.23, 7.12], [-3.84, -5.43, 9.17], [-1.92, -1.36, 9.26], [-1.92, -2.73, 11.18], [-3.84, -4.1, 11.15], [-3.84, -5.43, 13.08], [-1.92, -1.36, 13.08], [-1.92, -2.72, 15.0], [-3.84, -4.08, 15.0], [-3.84, -5.43, 16.92], [-1.92, -1.36, 16.92], [-1.92, -2.72, 18.85], [-3.84, -4.08, 18.85], [-3.84, -5.44, 20.73], [-1.92, -1.37, 20.79], [-1.93, -2.71, 22.72], [-3.84, -4.08, 22.69], [-3.83, -5.8, 24.21], [-1.94, -1.49, 24.8], [-5.77, -8.53, 7.72], [-3.85, 1.2, 7.12], [-3.84, 0.0, 9.17], [-5.77, -6.79, 9.26], [-5.76, -8.17, 11.18], [-3.84, 1.34, 11.15], [-3.84, 0.0, 13.08], [-5.76, -6.79, 13.08], [-5.76, -8.15, 15.0], [-3.84, 1.36, 15.0], [-3.84, 0.0, 16.92], [-5.76, -6.79, 16.92], [-5.76, -8.15, 18.85], [-3.84, 1.36, 18.85], [-3.85, -0.02, 20.72], [-5.77, -6.79, 20.78], [-5.77, -8.16, 22.68], [-3.86, 1.38, 22.65], [-3.84, -0.34, 24.14], [-5.78, -6.93, 24.72], [-9.61, -3.1, 7.72], [-3.85, -9.67, 7.12], [-3.84, -10.87, 9.17], [-9.61, -1.36, 9.26], [-9.61, -2.73, 11.18], [-3.84, -9.53, 11.15], [0.0, 0.0, 13.08], [-9.61, -1.36, 13.08], [-9.61, -2.72, 15.0], [-3.84, -9.51, 15.0], [0.0, 0.0, 16.92], [-9.61, -1.36, 16.92], [-9.61, -2.72, 18.85], [-3.84, -9.51, 18.85], [-7.68, 5.43, 20.72], [-9.61, -1.37, 20.79], [-9.59, -2.68, 22.74], [-3.83, -9.49, 22.66], [-7.72, 5.06, 24.13], [-9.59, -1.49, 24.85], [-4.88, -3.88, 50.48], [-5.85, -6.61, 50.16], [-5.85, -6.6, 48.21], [-3.92, -5.7, 47.59], [-6.81, -4.79, 47.43], [-4.88, -3.88, 46.81], [-4.88, -3.88, 44.84], [-5.85, -6.6, 44.63], [-4.88, -3.88, 42.11], [-5.84, -6.6, 41.91], [-5.85, -6.6, 39.93], [-3.92, -5.69, 39.3], [-6.81, -4.79, 39.16], [-4.89, -3.88, 38.53], [-4.88, -3.88, 36.56], [-5.85, -6.6, 36.35], [-4.88, -3.88, 33.83], [-5.84, -6.6, 33.62], [-5.84, -6.61, 31.64], [-3.92, -5.7, 31.06], [-6.79, -4.79, 30.91], [-4.87, -3.89, 30.25], [-4.9, -3.89, 28.31], [-5.66, -6.69, 27.96], [-2.96, 1.55, 50.48], [-3.93, -1.18, 50.16], [-3.92, -1.17, 48.21], [-2.0, -0.26, 47.59], [-4.88, 0.64, 47.43], [-2.96, 1.55, 46.81], [-2.96, 1.55, 44.84], [-3.92, -1.16, 44.63], [-2.96, 1.55, 42.11], [-3.92, -1.17, 41.91], [-3.92, -1.16, 39.93], [-2.0, -0.26, 39.3], [-4.88, 0.65, 39.16], [-2.96, 1.55, 38.53], [-2.96, 1.55, 36.56], [-3.92, -1.16, 36.35], [-2.96, 1.55, 33.83], [-3.92, -1.17, 33.62], [-3.92, -1.17, 31.64], [-2.0, -0.28, 31.06], [-4.89, 0.64, 30.91], [-2.96, 1.53, 30.25], [-3.06, 1.49, 28.31], [-3.6, -1.24, 27.84], [-8.72, -5.7, 50.48], [-5.85, 2.45, 50.16], [-5.85, 2.45, 48.21], [-7.77, -7.51, 47.59], [-6.81, 4.27, 47.43], [-8.73, -5.7, 46.81], [-8.73, -5.69, 44.84], [-5.85, 2.46, 44.63], [-8.73, -5.69, 42.11], [-5.84, 2.46, 41.91], [-5.85, 2.46, 39.93], [-7.77, -7.51, 39.3], [-6.81, 4.27, 39.16], [-8.73, -5.69, 38.53], [-8.73, -5.69, 36.56], [-5.85, 2.46, 36.35], [-8.73, -5.69, 33.83], [-5.84, 2.46, 33.62], [-5.83, 2.46, 31.64], [-7.76, -7.51, 31.04], [-6.79, 4.27, 30.91], [-8.71, -5.69, 30.25], [-8.78, -5.67, 28.31], [-5.66, 2.39, 27.83], [-2.96, -7.51, 50.48], [-3.93, -10.23, 50.16], [-3.92, -10.23, 48.21], [-9.69, -3.89, 47.59], [-4.88, -8.41, 47.43], [-2.96, -7.51, 46.81], [-2.96, -7.5, 44.84], [-3.92, -10.22, 44.63], [-2.96, -7.5, 42.11], [-3.92, -10.22, 41.91], [-3.92, -10.22, 39.93], [-9.69, -3.88, 39.3], [-4.88, -8.41, 39.16], [-2.96, -7.5, 38.53], [-2.96, -7.5, 36.56], [-3.92, -10.22, 36.35], [-2.96, -7.5, 33.83], [-3.92, -10.22, 33.62], [-3.92, -10.23, 31.64], [-9.68, -3.89, 31.07], [-4.88, -8.42, 30.91], [-2.95, -7.52, 30.27], [-3.07, -7.54, 28.34], [-11.28, -4.81, 27.81], [-6.8, -0.26, 50.48], [-7.77, -2.99, 50.16], [-7.77, -2.98, 48.21], [-5.85, -2.07, 47.59], [-8.73, -1.17, 47.43], [-6.81, -0.26, 46.81], [-6.81, -0.26, 44.84], [-7.77, -2.97, 44.63], [-6.81, -0.26, 42.11], [-7.76, -2.98, 41.91], [-7.77, -2.98, 39.93], [-5.85, -2.07, 39.3], [-8.73, -1.16, 39.16], [-6.81, -0.26, 38.53], [-6.81, -0.26, 36.56], [-7.77, -2.97, 36.35], [-6.81, -0.26, 33.83], [-7.76, -2.98, 33.62], [-7.76, -2.98, 31.64], [-5.84, -2.08, 31.04], [-8.72, -1.17, 30.92], [-6.81, -0.26, 30.25], [-6.94, -0.25, 28.31], [-7.43, -2.92, 27.7], [-1.04, -2.07, 50.48], [-2.01, -4.8, 50.16], [-2.0, -4.79, 48.21], [-7.77, 1.55, 47.59], [-2.96, -2.98, 47.43], [-1.04, -2.07, 46.81], [-1.04, -2.07, 44.84], [-2.0, -4.79, 44.63], [-1.04, -2.07, 42.11], [-2.0, -4.79, 41.91], [-2.0, -4.79, 39.93], [-7.77, 1.55, 39.3], [-2.96, -2.98, 39.16], [-1.04, -2.07, 38.53], [-1.04, -2.07, 36.56], [-2.0, -4.79, 36.35], [-1.04, -2.07, 33.83], [-2.0, -4.79, 33.62], [-2.0, -4.79, 31.65], [-7.76, 1.54, 31.08], [-2.96, -2.98, 30.91], [-1.01, -2.08, 30.27], [-1.06, -2.12, 28.34], [-1.83, -4.84, 27.83]], "relaxed_positions_A": [[-5.77, -3.1, 7.72], [-7.69, -4.23, 7.12], [-7.69, -5.43, 9.17], [-5.77, -1.36, 9.26], [-5.76, -2.73, 11.18], [-7.69, -4.1, 11.15], [-7.69, -5.43, 13.08], [-5.76, -1.36, 13.08], [-5.76, -2.72, 15.0], [-7.69, -4.08, 15.0], [-7.69, -5.43, 16.92], [-5.76, -1.36, 16.92], [-5.76, -2.72, 18.85], [-7.69, -4.08, 18.85], [-7.69, -5.44, 20.76], [-5.77, -1.39, 20.8], [-5.75, -2.71, 22.79], [-7.69, -4.07, 22.71], [-7.71, -5.81, 24.23], [-5.75, -1.49, 24.83], [-5.77, 2.34, 7.72], [-7.69, 1.2, 7.12], [-7.69, 0.0, 9.17], [-9.61, -6.79, 9.26], [-5.76, 2.7, 11.18], [-7.69, 1.34, 11.15], [-7.69, 0.0, 13.08], [-5.76, 4.08, 13.08], [-5.76, 2.72, 15.0], [-7.69, 1.36, 15.0], [-7.69, 0.0, 16.92], [-5.76, 4.08, 16.92], [-5.76, 2.72, 18.85], [-7.69, 1.36, 18.85], [-7.68, -0.02, 20.76], [-5.76, 4.06, 20.79], [-5.79, 2.74, 22.75], [-7.69, 1.36, 22.69], [-7.67, -0.38, 24.21], [-5.79, 3.94, 24.81], [-1.93, -3.1, 7.72], [-3.85, -4.23, 7.12], [-3.84, -5.43, 9.17], [-1.92, -1.36, 9.26], [-1.92, -2.73, 11.18], [-3.84, -4.1, 11.15], [-3.84, -5.43, 13.08], [-1.92, -1.36, 13.08], [-1.92, -2.72, 15.0], [-3.84, -4.08, 15.0], [-3.84, -5.43, 16.92], [-1.92, -1.36, 16.92], [-1.92, -2.72, 18.85], [-3.84, -4.08, 18.85], [-3.84, -5.45, 20.75], [-1.92, -1.38, 20.79], [-1.94, -2.71, 22.76], [-3.84, -4.09, 22.69], [-3.83, -5.81, 24.23], [-1.95, -1.51, 24.82], [-5.77, -8.53, 7.72], [-3.85, 1.2, 7.12], [-3.84, 0.0, 9.17], [-5.77, -6.79, 9.26], [-5.76, -8.17, 11.18], [-3.84, 1.34, 11.15], [-3.84, 0.0, 13.08], [-5.76, -6.79, 13.08], [-5.76, -8.15, 15.0], [-3.84, 1.36, 15.0], [-3.84, 0.0, 16.92], [-5.76, -6.79, 16.92], [-5.76, -8.15, 18.85], [-3.84, 1.36, 18.85], [-3.85, -0.02, 20.74], [-5.77, -6.81, 20.78], [-5.77, -8.16, 22.72], [-3.86, 1.37, 22.66], [-3.84, -0.38, 24.15], [-5.77, -6.95, 24.75], [-9.61, -3.1, 7.72], [-3.85, -9.67, 7.12], [-3.84, -10.87, 9.17], [-9.61, -1.36, 9.26], [-9.61, -2.73, 11.18], [-3.84, -9.53, 11.15], [0.0, 0.0, 13.08], [-9.61, -1.36, 13.08], [-9.61, -2.72, 15.0], [-3.84, -9.51, 15.0], [0.0, 0.0, 16.92], [-9.61, -1.36, 16.92], [-9.61, -2.72, 18.85], [-3.84, -9.51, 18.85], [-7.68, 5.42, 20.75], [-9.61, -1.38, 20.79], [-9.6, -2.68, 22.78], [-3.84, -9.51, 22.68], [-7.72, 5.02, 24.14], [-9.59, -1.51, 24.86], [-4.87, -3.89, 50.45], [-5.84, -6.62, 50.13], [-5.84, -6.61, 48.17], [-3.92, -5.71, 47.55], [-6.8, -4.8, 47.39], [-4.88, -3.89, 46.78], [-4.88, -3.89, 44.81], [-5.84, -6.61, 44.6], [-4.88, -3.89, 42.08], [-5.84, -6.61, 41.87], [-5.84, -6.61, 39.9], [-3.92, -5.7, 39.27], [-6.8, -4.8, 39.13], [-4.88, -3.89, 38.5], [-4.88, -3.89, 36.52], [-5.84, -6.61, 36.32], [-4.88, -3.89, 33.79], [-5.84, -6.61, 33.59], [-5.84, -6.61, 31.62], [-3.92, -5.7, 31.02], [-6.79, -4.8, 30.87], [-4.86, -3.89, 30.23], [-4.89, -3.89, 28.28], [-5.71, -6.71, 28.0], [-2.95, 1.54, 50.45], [-3.92, -1.18, 50.13], [-3.92, -1.18, 48.17], [-2.0, -0.27, 47.55], [-4.88, 0.63, 47.39], [-2.96, 1.54, 46.78], [-2.96, 1.54, 44.81], [-3.92, -1.17, 44.6], [-2.96, 1.55, 42.08], [-3.92, -1.17, 41.87], [-3.92, -1.17, 39.9], [-2.0, -0.27, 39.27], [-4.88, 0.64, 39.13], [-2.96, 1.54, 38.5], [-2.96, 1.54, 36.52], [-3.92, -1.17, 36.32], [-2.96, 1.55, 33.79], [-3.92, -1.17, 33.59], [-3.92, -1.18, 31.61], [-2.0, -0.28, 31.03], [-4.88, 0.64, 30.88], [-2.96, 1.52, 30.23], [-3.05, 1.51, 28.29], [-3.61, -1.26, 27.86], [-8.72, -5.7, 50.45], [-5.84, 2.44, 50.13], [-5.84, 2.45, 48.17], [-7.76, -7.52, 47.55], [-6.8, 4.26, 47.39], [-8.72, -5.7, 46.78], [-8.72, -5.7, 44.81], [-5.84, 2.45, 44.6], [-8.72, -5.7, 42.08], [-5.84, 2.45, 41.87], [-5.84, 2.45, 39.9], [-7.76, -7.51, 39.27], [-6.8, 4.26, 39.13], [-8.72, -5.7, 38.5], [-8.72, -5.7, 36.52], [-5.84, 2.45, 36.32], [-8.72, -5.7, 33.79], [-5.84, 2.45, 33.59], [-5.83, 2.45, 31.61], [-7.76, -7.51, 30.99], [-6.79, 4.27, 30.87], [-8.7, -5.69, 30.22], [-8.76, -5.65, 28.27], [-5.7, 2.37, 27.87], [-2.95, -7.51, 50.45], [-3.92, -10.24, 50.13], [-3.92, -10.23, 48.17], [-9.68, -3.89, 47.55], [-4.88, -8.42, 47.39], [-2.96, -7.51, 46.78], [-2.96, -7.51, 44.81], [-3.92, -10.23, 44.6], [-2.96, -7.51, 42.08], [-3.92, -10.23, 41.87], [-3.92, -10.23, 39.9], [-9.68, -3.89, 39.27], [-4.88, -8.42, 39.13], [-2.96, -7.51, 38.5], [-2.96, -7.51, 36.52], [-3.92, -10.23, 36.32], [-2.96, -7.51, 33.79], [-3.92, -10.23, 33.59], [-3.92, -10.23, 31.61], [-9.68, -3.9, 31.03], [-4.88, -8.42, 30.87], [-2.95, -7.52, 30.25], [-3.05, -7.51, 28.31], [-11.31, -4.82, 27.83], [-6.8, -0.27, 50.45], [-7.76, -3.0, 50.13], [-7.76, -2.99, 48.17], [-5.84, -2.08, 47.55], [-8.72, -1.18, 47.39], [-6.8, -0.27, 46.78], [-6.8, -0.27, 44.81], [-7.76, -2.98, 44.6], [-6.8, -0.27, 42.08], [-7.76, -2.98, 41.87], [-7.76, -2.98, 39.9], [-5.84, -2.08, 39.27], [-8.72, -1.17, 39.13], [-6.8, -0.27, 38.5], [-6.8, -0.27, 36.52], [-7.76, -2.98, 36.32], [-6.8, -0.27, 33.79], [-7.76, -2.98, 33.59], [-7.75, -2.98, 31.61], [-5.84, -2.08, 31.0], [-8.72, -1.17, 30.89], [-6.8, -0.27, 30.23], [-6.93, -0.24, 28.27], [-7.45, -2.95, 27.76], [-1.03, -2.08, 50.45], [-2.0, -4.81, 50.13], [-2.0, -4.8, 48.17], [-7.76, 1.54, 47.55], [-2.96, -2.99, 47.39], [-1.04, -2.08, 46.78], [-1.04, -2.08, 44.81], [-2.0, -4.79, 44.6], [-1.03, -2.08, 42.08], [-1.99, -4.8, 41.87], [-2.0, -4.79, 39.9], [-7.76, 1.54, 39.27], [-2.96, -2.98, 39.13], [-1.04, -2.08, 38.5], [-1.04, -2.08, 36.52], [-2.0, -4.79, 36.32], [-1.03, -2.08, 33.79], [-1.99, -4.8, 33.59], [-1.99, -4.79, 31.62], [-7.75, 1.54, 31.03], [-2.95, -2.98, 30.87], [-1.01, -2.08, 30.25], [-1.04, -2.08, 28.31], [-1.88, -4.89, 27.88]], "largest_force_eV_per_A": 0.027}, "notes_on_the_results": {"warnings": ["The joined cell has next to no gap in r²SCAN, so the offsets depend on how the states there are filled."]}, "run_times": ["structure search with the learned potential PET-MAD and D3 (244 atoms): 660 s on 16 vCPUs (AMD EPYC).", "r²SCAN+rVV10 potentials and edges of a bulk crystal in our DFT code, 2 runs (2 to 8 atoms): 3 to 6 s each on 16 vCPUs (AMD EPYC).", "HSE06 band edges of a bulk crystal in our DFT code, 2 runs (2 to 8 atoms): 8 s each on 16 vCPUs (Intel Xeon).", "r²SCAN+rVV10 relaxation of a slab in our DFT code, 3 runs (100 to 244 atoms): 36 to 1,296 s each on 16 vCPUs (AMD EPYC).", "r²SCAN+rVV10 single point of a slab in our DFT code (244 atoms): 558 s on 60 vCPUs (Intel Xeon).", "r²SCAN+rVV10 single point of a slab in our DFT code, 2 runs (100 to 144 atoms): 51 to 177 s each on 16 vCPUs (AMD EPYC)."]}